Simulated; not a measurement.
{"series": "Crystals of Cl and V", "what_changes": "the composition, and with it the structure", "about": "These values are gathered from the members' own records, and the series may have further members that aren't given here. A pair of members is compared in the methods that have both. The methods disagree on it if two put it in opposite orders, each by more than any stated margin, and it's otherwise too close to tell if one is within that margin. Signs are counted likewise. A percentage is null where the mean size is within the margin. Agreement between methods doesn't show that they're right.", "quantities": [{"quantity": "the static energy of formation from the elements, in eV an atom", "methods_and_checks": ["Plane-wave PAW DFT, with no Hubbard U or spin–orbit coupling. rev-vdW-DF2 made the structures, and the other functionals are single points on those. Each energy had a search for lower electronic states, and is extrapolated to no smearing. optB88-vdW is close kin to rev-vdW-DF2, so their agreement shows little, and RPBE has no dispersion, which leaves layered and molecular crystals strained or unbound. Cl is counted from the free molecule. This sort of solid hasn't been checked against measurements here."], "members": [{"member": "VCl5 in P-1 (2)", "rev-vdW-DF2": -1.171, "r²SCAN+rVV10": -1.276, "optB88-vdW": -1.249, "RPBE": -0.896}, {"member": "VCl4 in P2_1/c (14)", "rev-vdW-DF2": -1.296, "r²SCAN+rVV10": -1.458, "optB88-vdW": -1.382, "RPBE": -1.145}, {"member": "VCl3 in R-3 (148)", "rev-vdW-DF2": -1.421, "r²SCAN+rVV10": -1.7, "optB88-vdW": -1.512, "RPBE": -1.183}, {"member": "VCl2 in C2/m (12)", "rev-vdW-DF2": -1.337, "r²SCAN+rVV10": -1.78, "optB88-vdW": -1.448, "RPBE": -1.146}], "agreement": {"margin": 0.01, "all methods": {"on_each_member's_sign": {"agree": 4, "disagree": 0}, "on_each_pair's_order": {"agree": 4, "disagree": 1, "too_close_to_tell": 1}}, "r²SCAN+rVV10 against rev-vdW-DF2": {"on_each_member's_sign": {"agree": 4, "disagree": 0}, "on_each_pair's_order": {"agree": 5, "disagree": 1}, "mean_difference": -0.247, "mean_absolute_difference_as_percent_of_the_mean_size": 18.9, "mean_absolute_difference_in_changes_between_members_as_percent_of_their_mean_size": 143.0}, "optB88-vdW against rev-vdW-DF2": {"on_each_member's_sign": {"agree": 4, "disagree": 0}, "on_each_pair's_order": {"agree": 6, "disagree": 0}, "mean_difference": -0.0915, "mean_absolute_difference_as_percent_of_the_mean_size": 7.0, "mean_absolute_difference_in_changes_between_members_as_percent_of_their_mean_size": 13.1}, "RPBE against rev-vdW-DF2": {"on_each_member's_sign": {"agree": 4, "disagree": 0}, "on_each_pair's_order": {"agree": 5, "disagree": 0, "too_close_to_tell": 1}, "mean_difference": 0.214, "mean_absolute_difference_as_percent_of_the_mean_size": 16.4, "mean_absolute_difference_in_changes_between_members_as_percent_of_their_mean_size": 53.0}}}]}